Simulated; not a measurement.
{"formula": "Na2MgSn2Se6", "space_group": "C2/m", "property": "Bader charges", "method": {"name": "r²SCAN+rVV10, with Bader's analysis of the density", "program": "our DFT code", "known_error": "In our tests on over 100 crystals, our DFT code's and VASP's mean charges of an element differed by 0.01 e in the median, and by about 0.3 e at most, in perchlorates, where our DFT code's match a calculation with all the electrons."}, "notes": ["A Bader charge is not an oxidation state: in a salt it's usually smaller, and in an alloy it also counts how the atoms share the space.", "Our own script averages the atoms' charges, and gives any maximum of the density on a bond between two like atoms of a non-metal or metalloid to those atoms.", "The values leave out spin–orbit coupling.", "The remaining notes are on the crystal's structure and ground state.", "The gap in r²SCAN+rVV10 is typically 20 to 30% too narrow, by our tests."], "structure": {"cell": {"a": 6.74, "b": 11.65, "c": 7.379, "beta": 108.16}, "sites": [["Na", "4g", 0, 0.1653, 0], ["Mg", "2c", 0, 0, 0.5], ["Sn", "4h", 0, 0.3309, 0.5], ["Se", "4i", 0.266, 0, 0.2854], ["Se", "8j", 0.2428, 0.1699, 0.7209]], "relaxed_in": "r²SCAN+rVV10", "starting_structure": "a guess, made by putting other elements into another crystal's structure, and relaxing or resizing it with learned potentials"}, "values": {"mean_charges_e": {"Na": 0.86, "Mg": 1.68, "Sn": 1.43, "Se": -1.04}, "mean_basin_volumes_Å3": {"Na": 9.7, "Mg": 6.1, "Sn": 16.4, "Se": 35.9}}, "ground_state": {"method": "r²SCAN+rVV10", "program": "our DFT code", "energy_above_hull_meV_per_atom": 4, "magnetic_order": "none"}, "run_times": {"this_property": ["Our DFT code, r²SCAN+rVV10 single point with Bader charges (11 atoms, 180 k-points): 13 s on 16 vCPUs (AMD EPYC)."]}}